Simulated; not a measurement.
{"formula": "Ga3Sn5F19", "space_group": "I4cm", "property": "effective masses", "method": {"name": "r²SCAN without spin–orbit coupling or phonons, as the bare bands' conductivity masses, averaged over each edge's carriers at 300 K", "program": "The DFT code and BoltzTraP2 26.3.1", "known_error": "We have no test on bands as narrow as its holes', whose masses depend strongly on the functional, and whose real carriers often hop as small polarons, while in our tests the electrons' masses of 12 semiconductors were 8% off HSE06's."}, "notes": ["A carrier's mass is the harmonic mean over directions.", "The distance to the next band is the least at one k-point, among the states within 0.1 eV of the edge.", "Spin–orbit coupling on its heavy atoms can change the masses markedly.", "Values are capped at 50 mₑ. A heavier mass is only rough, and the interpolation's noise can make it far too light.", "Coordinates of k are in the reciprocal axes of the conventional cell.", "The remaining notes are on the crystal's structure and ground state.", "The gap of a halide in r²SCAN is typically 25 to 35% too narrow, by our tests."], "structure": {"cell": {"a": 14.268, "c": 7.912}, "sites": [["Ga", "4a", 0, 0, 0], ["Ga", "8c", 0.1583, 0.6583, 0.2317], ["Sn", "4b", 0.5, 0, 0.0965], ["Sn", "16d", 0.0719, 0.2279, 0.1489], ["F", "4a", 0, 0, 0.2571], ["F", "8c", 0.0702, 0.5702, 0.318], ["F", "8c", 0.1183, 0.6183, 0.6619], ["F", "8c", 0.2411, 0.7411, 0.1391], ["F", "16d", 0.0326, 0.1268, 0.5119], ["F", "16d", 0.0571, 0.3097, 0.5809], ["F", "16d", 0.1088, 0.2519, 0.8876]], "relaxed_in": "r²SCAN", "starting_structure": "a guess, made by putting other elements into another crystal's structure, and relaxing or resizing it with learned potentials"}, "values": {"electron_mass_mₑ": 1.7, "electron_masses_by_direction_mₑ": {"in the ab plane": 2.0, "along c": 1.4}, "electron_density_of_states_mass_mₑ": 2.6, "effective_density_of_conduction_states_at_300_K_per_cm3": 1.1e+20, "conduction_bottom_at": "near k = (0, 0, 0.4)", "distance_to_the_next_conduction_band_eV": 0.0, "hole_mass_mₑ": 4.8, "hole_masses_by_direction_mₑ": {"in the ab plane": "over 50", "along c": 1.6}, "hole_density_of_states_mass_mₑ": 7.1, "effective_density_of_valence_states_at_300_K_per_cm3": 4.7e+20, "valence_top_at": "zone-boundary point k = (0.5, 0.5, 0)", "distance_to_the_next_valence_band_eV": 0.23}, "ground_state": {"method": "r²SCAN", "program": "dft", "energy_above_hull_meV_per_atom": 6, "magnetic_order": "none"}, "notes_on_the_results": {"notes": ["Holes, whose edge lies at the zone-boundary point k = (0.5, 0.5, 0): 130 mₑ in the ab plane and 1.65 along c, with a harmonic mean of 4.81. Their density-of-states mass, with all bands and valleys, is 7.08 mₑ. At the edge's own wavevector, the next band lies 0.32 eV lower. Among the states within 0.1 eV of the edge, that vertical distance falls to about 0.23 eV."]}, "run_times": {"this_property": ["r²SCAN single point with band energies, 7 runs (54 atoms, 3×3×3 k-mesh): from 10 s (bands at 2 k-points) to 4.4 min (bands at 320 k-points) on 16 vCPUs, summing to 14 min.", "BoltzTraP2, band interpolation and Boltzmann transport (54 atoms, 9 bands, 282 irreducible k-points): 4 s on 4 vCPUs (AMD EPYC).", "Together these used 3.7 vCPU-hours."]}}